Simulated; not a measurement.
{"formula": "Ta12O29", "space_group": "C2/m", "property": "Bader charges", "method": {"name": "r²SCAN, with Bader's analysis of the density", "program": "our DFT code", "known_error": "In our tests on over 100 crystals, our DFT code's and VASP's mean charges of an element differed by 0.01 e in the median, and by about 0.3 e at most, in perchlorates, where our DFT code's match a calculation with all the electrons."}, "notes": ["Sites are numbered by element in the order of the structure's list, and are given only where an element's atoms differ by 0.05 e or more.", "A Bader charge is not an oxidation state: in a salt it's usually smaller, and in an alloy it also counts how the atoms share the space.", "Our own script averages the atoms' charges, and gives any maximum of the density on a bond between two like atoms of a non-metal or metalloid to those atoms.", "Electrons between the atoms, as in an electride, count as an atom's unless the density has a maximum there.", "The values leave out spin–orbit coupling."], "values": {"mean_charges_e": {"Ta": 2.96, "O": -1.22}, "charges_of_unlike_sites_e": {"Ta1": 3.1, "Ta2": 2.9, "Ta3": 2.88, "Ta4": 3.01, "Ta5": 3.0, "Ta6": 2.87, "O1": -1.18, "O2": -1.28, "O3": -1.17, "O4": -1.13, "O5": -1.15, "O6": -1.18, "O7": -1.34, "O8": -1.19, "O9": -1.19, "O10": -1.29, "O11": -1.17, "O12": -1.28, "O13": -1.29, "O14": -1.3, "O15": -1.2}, "mean_basin_volumes_Å3": {"Ta": 9.8, "O": 15.1}}, "structure": {"cell": {"a": 20.686, "b": 3.841, "c": 15.647, "beta": 113.09}, "sites": [["Ta", "4i", 0.0391, 0, 0.1318], ["Ta", "4i", 0.0677, 0, 0.6], ["Ta", "4i", 0.12, 0, 0.4034], ["Ta", "4i", 0.1452, 0, 0.8699], ["Ta", "4i", 0.2243, 0, 0.1344], ["Ta", "4i", 0.3037, 0, 0.4024], ["O", "2a", 0, 0, 0], ["O", "4i", 0.0316, 0, 0.4387], ["O", "4i", 0.0556, 0, 0.8648], ["O", "4i", 0.0766, 0, 0.2808], ["O", "4i", 0.1019, 0, 0.7246], ["O", "4i", 0.1383, 0, 0.1421], ["O", "4i", 0.1655, 0, 0.5709], ["O", "4i", 0.1894, 0, 0.0016], ["O", "4i", 0.2184, 0, 0.416], ["O", "4i", 0.249, 0, 0.8593], ["O", "4i", 0.2724, 0, 0.2768], ["O", "4i", 0.333, 0, 0.1385], ["O", "4i", 0.3667, 0, 0.5564], ["O", "4i", 0.4152, 0, 0.4156], ["O", "4i", 0.4557, 0, 0.854]], "relaxed_in": "r²SCAN", "starting_structure": "a guess, made by putting other elements into another crystal's structure, and relaxing or resizing it with learned potentials"}, "ground_state": {"method": "r²SCAN", "program": "our DFT code", "energy_above_hull_meV_per_atom": 19, "magnetic_order": "none"}, "notes_on_the_results": {"notes": ["The basins leave out 3% of the cell, where the density is under 0.001 electrons per bohr³.", "The remaining notes are on the crystal's structure and ground state.", "The ground state's Fermi level lies about 0.8 eV above a gap of about 2.5 eV, with 2 electrons between them for every 41 atoms."]}, "run_times": {"this_property": ["Our DFT code, r²SCAN single point with Bader charges (41 atoms, 225 k-points): 63 s on 16 vCPUs (AMD EPYC)."]}}